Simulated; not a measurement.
{"material": "F-43m GaN(110) on F-43m ScNiBi(110)", "family": "junctions of semiconductors and insulators", "design": {"substrate": "ScNiBi", "film": "GaN F-43m", "fit": 1}, "method": "One abrupt interface between two stoichiometric slabs in vacuum, at 0 K, with the film strained to the substrate. Indices are on the axes of each space group's standard setting. Each crystal was relaxed beforehand in r²SCAN+rVV10 in VASP. The learned potential PET-MAD ranked its faces and endings, and with D3 chose the arrangement, and but for magnetic metals and some other magnets set the film's thinning and inner displacements and each slab's far face, which DFT holds as they are. r²SCAN+rVV10 in our DFT code (PAW, 480 eV, dipole correction) relaxed up to 6 Å on each side of the interface, and the same atoms of each slab alone, for up to three pairs of endings. The values are those of the pair with the highest work of separation less the cost of its two cuts, which is the potential's less what the bare slabs gain in DFT. Band edges are those of the unstrained bulk crystals in HSE06, plus any spin–orbit shift from r²SCAN in VASP, lined up by the atoms' potentials in each slab's middle, and followed to the interface along any field there.", "check_against_measurements": {"summary": "The valence offsets were compared with published measurements on 103 pairs, whatever face was measured, and the conduction offsets on 40, many of them derived from measured gaps. They were 0.91 and 0.93 eV off (root mean square). Half of the valence offsets were within 0.38 eV, but 19 missed by over 1 eV, and the worst by 3.9 eV. Sorted afterwards, those with a face that is said to be made neutral by a partly filled plane, or with a warning of a field, did no better than predicting no change, and those with a gap of over 6 eV were about 1.2 eV off. The work and the dipole are unchecked. About a fifth of the library was added after this comparison: most of its magnets, ordered alloys and semimetals, every crystal of over 24 atoms, and those with Pr, Nd or a noble gas.", "properties": {"valence offset": {"bar": "missed, with a mean error in a change of 0.92 eV, against a bar of 0.35 and 1.76 for predicting no change", "least_change_taken_as_resolved": "0.95 eV"}, "conduction offset": {"bar": "missed, with a mean error in a change of 0.70 eV, against a bar of 0.35 and 1.42 for predicting no change", "least_change_taken_as_resolved": "0.95 eV"}}}, "known_limit": "Our DFT code often warns that a k-mesh, which is shifted off Γ, lacks the crystal's symmetry. For 107 bulk crystals with that warning, the HSE06 gaps were within 0.1 eV of VASP's. Its effect on the slabs is untested.", "warnings": ["Spin–orbit coupling may close or invert ScNiBi's gap, which these edges don't allow for, so they may be out by a few tenths of an eV.", "Nothing tests how far the two crystals would react in time, or whether this interface could be grown. Other faces, endings or oxygen contents can give very different values."], "substrate": {"formula": "ScNiBi", "space_group": "F-43m", "lattice_lengths_A": [6.195, 6.195, 6.195], "face": "(110)", "cells_in_the_ending": 1, "outer_planes_before_relaxing": "ScNiBi, ScNiBi at 2.2 Å", "on_the_relaxed_bare_face": "each element's outermost atom lies at a depth of 0.0 Å for Bi, 0.3 Å for Sc and 0.4 Å for Ni", "hse06_gap_eV": 0.2, "r2scan_rvv10_gap_without_spin_orbit_coupling_eV": 0.26, "spin_orbit_coupling_included": true, "bare_ionisation_energy_eV": 3.84, "bare_electron_affinity_eV": 3.64}, "film": {"formula": "GaN", "space_group": "F-43m", "lattice_lengths_A": [4.497, 4.497, 4.497], "face": "(110)", "cells_in_the_ending": 1, "outer_planes_before_relaxing": "GaN, GaN at 1.6 Å", "on_the_relaxed_bare_face": "each element's outermost atom lies at a depth of 0.0 Å for N and 0.2 Å for Ga", "note": "The lattice lengths are the unstrained crystal's, and the bare levels the strained film's.", "hse06_gap_eV": 3.0, "r2scan_rvv10_gap_without_spin_orbit_coupling_eV": 2.14, "spin_orbit_coupling_included": true, "bare_ionisation_energy_eV": 6.63, "bare_electron_affinity_eV": 3.63}, "fit": "2 cells of GaN(110) on 1 of ScNiBi(110), with [001] along [1-10], in 27.1 Å² and 81 atoms; the film is strained by −2.6% and −2.6% in the plane and +1.6% along its normal", "values": {"valence_offset_eV": -2.31, "conduction_offset_eV": 0.49, "work_of_separation_J_per_m2": 1.97, "shortest_distance_across_A": 2.04, "interface_dipole_eV": 0.48, "alignment": "straddling (type I), with the lower conduction edge in ScNiBi and the higher valence edge in ScNiBi"}, "standard_errors": {}, "definitions": {"valence_offset_eV": "The film's valence edge less the substrate's.", "conduction_offset_eV": "The film's conduction edge less the substrate's.", "work_of_separation_J_per_m2": "The energy to part the interface into two relaxed slabs, with the film still strained.", "shortest_distance_across_A": "The shortest distance between an atom of the substrate and one of the film.", "interface_dipole_eV": "How far joining raises the film's levels against the substrate's, from where a common vacuum level puts them."}, "search": ["the learned potential PET-MAD, with D3's dispersion, relaxed 32 placings, and has a work of separation of 1.98 J/m² for this one", "ScNiBi ends, before relaxing and in one cell of its face, in ScNiBi, ScNiBi at 2.2 Å", "GaN ends, before relaxing and in one cell of its face, in GaN, GaN at 1.6 Å"], "other_endings": [], "bonding": "shortest distance across 2.04 Å (N–Ni, the film's atom first); contacts within 1.17 times their covalent radii and 0.7 Å of both atoms' shortest: N–Ni 3.7 per nm² at 2.04 Å, N–Sc 3.7 per nm² at 2.13 Å, Ga–Ni 7.4 per nm² at 2.42–2.73 Å, Ga–Bi 3.7 per nm² at 2.86 Å", "structure": {"cell_A": [[4.381, 0.0, 0.0], [0.0, 6.195, 0.0], [0.0, 0.0, 56.0]], "symbols": "Sc Ni Bi Sc Ni Bi Sc Ni Bi Sc Ni Bi Sc Ni Bi Sc Ni Bi Sc Ni Bi Sc Ni Bi Sc Ni Bi Sc Ni Bi Sc Ni Bi Ga N Ga N Ga N Ga N Ga N Ga N Ga N Ga N Ga N Ga N Ga N Ga N Ga N Ga N Ga N Ga N Ga N Ga N Ga N Ga N Ga N Ga N Ga N Ga N", "substrate_atoms": 33, "positions_from_the_learned_potential_A": [[4.38, 0.11, 7.37], [2.19, 1.65, 7.44], [0.0, 3.16, 7.06], [2.19, 3.09, 9.38], [0.0, 4.64, 9.43], [2.19, 6.18, 9.46], [0.0, 0.0, 11.63], [2.19, 1.55, 11.64], [0.0, 3.1, 11.62], [2.19, 3.1, 13.8], [0.0, 4.65, 13.8], [2.19, 0.0, 13.8], [4.38, 0.0, 15.99], [2.19, 1.55, 15.99], [0.0, 3.1, 15.99], [2.19, 3.1, 18.18], [4.38, 4.65, 18.18], [2.19, 0.0, 18.18], [0.0, 0.0, 20.37], [2.19, 1.55, 20.37], [4.38, 3.1, 20.37], [2.19, 3.1, 22.56], [0.0, 4.65, 22.56], [2.19, 0.0, 22.56], [4.37, 0.01, 24.77], [2.2, 1.53, 24.75], [0.01, 3.1, 24.72], [2.23, 3.1, 26.86], [4.36, 4.66, 26.88], [2.14, 6.18, 27.01], [3.92, 5.81, 29.5], [2.21, 1.47, 29.23], [0.06, 2.92, 28.88], [4.12, 1.75, 48.7], [0.67, 3.3, 48.94], [1.73, 0.2, 47.32], [2.84, 1.75, 47.28], [3.92, 1.75, 45.65], [0.66, 0.2, 45.68], [1.72, 0.2, 44.06], [2.84, 1.75, 44.06], [3.91, 1.75, 42.44], [0.65, 0.2, 42.44], [1.72, 3.3, 40.83], [2.84, 1.75, 40.83], [3.91, 1.75, 39.21], [0.65, 3.3, 39.21], [1.72, 0.2, 37.6], [2.84, 1.75, 37.6], [3.91, 1.75, 35.99], [0.65, 0.2, 35.99], [1.73, 0.21, 34.4], [2.85, 1.76, 34.37], [3.92, 1.77, 32.76], [0.62, 0.19, 32.81], [1.71, 0.2, 31.26], [2.81, 1.73, 31.19], [4.12, 4.85, 48.7], [0.67, 0.2, 48.94], [1.73, 3.3, 47.32], [2.84, 4.85, 47.28], [3.92, 4.85, 45.65], [0.66, 3.3, 45.68], [1.72, 3.3, 44.06], [2.84, 4.85, 44.06], [3.91, 4.85, 42.44], [0.65, 3.3, 42.44], [1.72, 0.2, 40.83], [2.84, 4.85, 40.83], [3.91, 4.85, 39.21], [0.65, 0.2, 39.21], [1.72, 3.3, 37.6], [2.84, 4.85, 37.6], [3.91, 4.85, 36.0], [0.65, 3.3, 35.98], [1.72, 3.3, 34.38], [2.84, 4.84, 34.38], [3.9, 4.84, 32.78], [0.67, 3.31, 32.74], [1.78, 3.33, 31.16], [2.89, 4.9, 31.13]], "relaxed_positions_A": [[4.38, 0.11, 7.37], [2.19, 1.65, 7.44], [0.0, 3.16, 7.06], [2.19, 3.09, 9.38], [0.0, 4.64, 9.43], [2.19, 6.18, 9.46], [0.0, 0.0, 11.63], [2.19, 1.55, 11.64], [0.0, 3.1, 11.62], [2.19, 3.1, 13.8], [0.0, 4.65, 13.8], [2.19, 0.0, 13.8], [4.38, 0.0, 15.99], [2.19, 1.55, 15.99], [0.0, 3.1, 15.99], [2.19, 3.1, 18.18], [4.38, 4.65, 18.18], [2.19, 0.0, 18.18], [0.0, 0.0, 20.37], [2.19, 1.55, 20.37], [4.38, 3.1, 20.37], [2.19, 3.1, 22.56], [0.0, 4.65, 22.56], [2.19, 0.0, 22.56], [4.37, 0.0, 24.78], [2.19, 1.53, 24.76], [0.01, 3.1, 24.72], [2.23, 3.09, 26.86], [4.35, 4.66, 26.9], [2.14, 6.18, 27.01], [3.9, 5.78, 29.48], [2.26, 1.47, 29.25], [0.08, 2.91, 28.9], [4.12, 1.76, 48.72], [0.67, 3.31, 48.96], [1.73, 0.21, 47.34], [2.84, 1.76, 47.3], [3.92, 1.76, 45.67], [0.66, 0.21, 45.69], [1.72, 0.21, 44.08], [2.85, 1.76, 44.08], [3.91, 1.76, 42.46], [0.66, 0.21, 42.46], [1.72, 3.31, 40.85], [2.85, 1.76, 40.85], [3.91, 1.76, 39.23], [0.66, 3.31, 39.23], [1.72, 0.21, 37.62], [2.85, 1.76, 37.61], [3.91, 1.76, 36.0], [0.66, 0.21, 36.01], [1.73, 0.22, 34.41], [2.85, 1.77, 34.38], [3.92, 1.78, 32.75], [0.62, 0.21, 32.82], [1.7, 0.21, 31.24], [2.8, 1.75, 31.2], [4.12, 4.86, 48.72], [0.67, 0.21, 48.96], [1.73, 3.31, 47.34], [2.84, 4.86, 47.3], [3.92, 4.86, 45.67], [0.66, 3.31, 45.69], [1.72, 3.31, 44.08], [2.85, 4.86, 44.08], [3.91, 4.86, 42.46], [0.66, 3.31, 42.46], [1.72, 0.21, 40.85], [2.85, 4.86, 40.85], [3.91, 4.86, 39.23], [0.66, 0.21, 39.23], [1.72, 3.31, 37.62], [2.85, 4.86, 37.61], [3.91, 4.86, 36.01], [0.66, 3.31, 36.0], [1.72, 3.31, 34.39], [2.84, 4.86, 34.4], [3.9, 4.85, 32.79], [0.66, 3.32, 32.77], [1.77, 3.35, 31.16], [2.9, 4.9, 31.14]], "largest_force_eV_per_A": 0.074}, "run_times": ["structure search with the learned potential PET-MAD and D3 (81 atoms): 175 s on 16 vCPUs (AMD EPYC).", "r²SCAN+rVV10 potentials and edges of a bulk crystal in our DFT code, 2 runs (2 to 3 atoms): 6 to 10 s each on 16 vCPUs (AMD EPYC).", "HSE06 band edges of a bulk crystal in our DFT code, 2 runs (2 to 3 atoms): 4 to 7 s each on 16 vCPUs (AMD EPYC).", "r²SCAN+rVV10 relaxation of a slab in our DFT code, 3 runs (33 to 81 atoms): 41 to 208 s each on 16 vCPUs (AMD EPYC).", "r²SCAN+rVV10 single point of a slab in our DFT code, 3 runs (33 to 81 atoms): 21 to 218 s each on 16 vCPUs (AMD EPYC, Intel Xeon)."]}